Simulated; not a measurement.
{"formula": "Mn2Pt9As", "space_group": "P4/mmm", "property": "magnetocrystalline anisotropy and orbital moments", "method": {"name": "r²SCAN with spin–orbit coupling, in the projected form, by second variation, summed by tetrahedra", "program": "dft", "known_error": "On 20 ferromagnetic metals in our tests, given their measured structures and orders, it had the measured easy direction for 16 and the anisotropy constant within a factor of two for 10, but another order can reverse its sign. r²SCAN has no unique form for spins that can tilt. On 60 random magnets with small cells, in the DFT code but with smearing, older PAW data and coarser k-meshes, the spin–orbit part in its multicollinear form, which we trust less, differed from the projected form's by a median of 21%, and had the other sign for 6. In the projected form, second variation came within 10% of self-consistent runs for 56 of the 58 of those that had both."}, "notes": ["These values belong to the calculated collinear order, which may well not be the real one, and another order would have others.", "With so heavy an element, second variation can be a third off a self-consistent result.", "The anisotropy is for 0 K, and includes the dipolar energy. We haven't tested the orbital moments against measurements.", "An element's sites are numbered as they come in the structure.", "The remaining notes are on the crystal's structure and ground state.", "r²SCAN can give a metal moments that are too large, or that the real one lacks, and can choose the wrong order."], "caution": "Some of these results are doubtful; see the notes after them.", "values": {"anisotropy_constant_MJ_per_m3": -0.2, "anisotropy_energy_meV_per_magnetic_atom": -0.11, "easy_plane_at_right_angles_to": "c", "direction_is_clear_of_the_k_point_error": false, "spin_magnetisation_T": 0.64, "orbital_moments_μB": {"spins along c": {"Mn": 0.021, "Pt1": 0.012, "Pt2": 0.025, "Pt3": 0.033, "Pt4": 0.025, "As": 0.002}, "spins along [110]": {"Mn": 0.022, "Pt1": 0.025, "Pt2": 0.03, "Pt3": 0.021, "Pt4": 0.021, "As": 0.006}}}, "structure": {"cell": {"a": 3.91, "c": 11.923}, "sites": [["Mn", "2g", 0, 0, 0.3373], ["Pt", "1c", 0.5, 0.5, 0], ["Pt", "2e", 0, 0.5, 0.5], ["Pt", "2h", 0.5, 0.5, 0.3353], ["Pt", "4i", 0, 0.5, 0.1715], ["As", "1a", 0, 0, 0]], "relaxed_in": "r²SCAN", "starting_structure": "a guess, made by putting other elements into a known structure and scaling its cell"}, "ground_state": {"method": "r²SCAN", "program": "dft", "energy_above_hull_meV_per_atom": 88, "magnetic_order": "ferromagnetic", "kind_of_order_is_decided_in_this_method": false}, "notes_on_the_results": {"notes": ["Spin–orbit coupling is added to the collinear state by second variation. In r²SCAN the spin moments within atomic spheres are Mn 4.13, Pt1 0.11, Pt2 0.26, Pt3 0.24, Pt4 0.15 μB.", "The spins come out lying in the plane at right angles to c. Along c they cost 0.113 meV per magnetic atom more, so K = −0.199 MJ/m³, to within about 0.162 from the k-points and how they are summed. K is too near its error, so which direction is easier isn't settled.", "In meV per magnetic atom, the energy along [110] less that along c is made of +0.112 from spin–orbit coupling in second variation with smearing, −0.185 from removing the smearing and −0.041 from the dipolar fields between the atoms (without a sample's shape). Half the change in each element's spin–orbit energy is Mn −0.024, Pt −0.059, As −0.019. That splits what two elements cause together equally between them, and would add up to the first part if second order were exact. Here the shares add up to −0.101, which is far from it, so they are at best a rough guide to which element causes the anisotropy.", "Orbital moments are means over a site's atoms, projected on orthogonalised (Löwdin) atomic orbitals, in second variation, and positive where parallel to the atom's spin.", "The anisotropy field 2|K|/M would be 0.78 T, but no field, magnetic hardness or energy product is given as a value, since K's sign isn't settled.", "The dipolar part is summed over the spin density of the run without spin–orbit coupling. It leaves out each atom's field on itself, taking an atom to be all the points that lie nearest to it.", "In its projected form, r²SCAN sees the spin density only along the direction that is being tested, so a tilt of the spins away from that direction has no exchange field.", "By the DFT code's own check, second variation's spin–orbit part may be off even in sign, through terms of higher order in the coupling or too coarse a k-mesh.", "The finest k-mesh has 5,400 points. The directions' energies are summed on it by tetrahedra, which have no smearing but converge more slowly with the k-mesh. The density, the spin and orbital moments and the elements' shares have a Gaussian smearing of 0.1 eV. The PAW data and the cutoff, of 627 eV, are the defaults of the DFT code.", "The remaining notes are on the crystal's structure and ground state.", "The magnetic order is undecided, since the lowest states are too close to rank with confidence."]}, "run_times": {"this_property": ["r²SCAN single point (12 atoms, 200 k-points, spin-polarised): 30 s on 4 vCPUs (Intel Xeon).", "NumPy and SciPy, dipolar sum over the spin density: 7 s on 4 vCPUs (Intel Xeon).", "r²SCAN single point with force-theorem magnetic anisotropy, continued from the converged state, 2 runs (12 atoms, 200 k-points, spin-polarised): 5.2 min (1,600-point k-mesh for the non-self-consistent bands) and 11 min (5,400-point k-mesh for the non-self-consistent bands) on 4 vCPUs (Intel Xeon).", "Together these used 67 vCPU-minutes."]}}